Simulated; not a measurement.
{"series": "Tensile strength of grain boundaries of Cu (fcc) with Pb", "what_changes": "the boundary, and with it the coverage", "about": "These values are gathered from the members' own records, and the series may have further members that aren't given here. A pair of members is compared in the methods that have both. The methods disagree on it if two put it in opposite orders, each by more than any stated margin, and it's otherwise too close to tell if one is within that margin. Signs are counted likewise. A percentage is null where the mean size is within the margin. Agreement between methods doesn't show that they're right.", "quantities": [{"quantity": "the ideal tensile strength, in GPa", "methods_and_checks": ["Plane-wave PAW DFT in VASP 6.6.1 (our patched build, which its runs name), at 0 K, without vibrations or spin–orbit coupling. A periodic bicrystal is stretched along its boundaries' normal, with its width held at the bulk's and no shear strain, and its atoms are relaxed at each step. The strength is the highest normal stress on that path. r²SCAN, PBEsol and RPBE each have a path of their own, on their own lattice and with their own random shaking. The cell is too small for a crack or a dislocation to start locally, so this is an ideal strength, far above a real one. In our tests, other shaking and a finer k-mesh changed 15 strengths of six boundaries by a median 2%, but one by over 10% (Cu with Bi), and moved Cu's stresses before the peak by up to 9% of its strength, and Al's by about 5%. Merely rerunning an Ir boundary that rearranges changed its strength by up to 12%. Doubling the cell's narrow side lowered the strength of Mo's Σ5 (310) by 11%, and made the Σ3 (111) of Mo and W give way sooner too, but didn't change that of NiAl's Σ5 (310). A second code, our DFT code, with the unstretched cell's height and shear relaxed, gave seven r²SCAN strengths from 5% lower to 0.5% higher. This sort passed its lab check, of the sign of a guest's effect in metals, but with no margin. By the median of two or three boundaries, r²SCAN had the right sign for 36 of 37 pairs of guest and metal that mechanical tests find embrittled, and for 4 of 6 that they find strengthened. Three of those six changes are within 2% of zero, and it wrongly has Th weaken Ir by about 30%. Two more pairs had too few values. Most of the measurements are loose, and the strengths' sizes are unchecked."], "members": [{"member": "Σ5 (210)[001] symmetric tilt boundary, at 7.0 atoms per nm²", "r²SCAN": 9.1, "PBEsol": 10.4, "RPBE": 6.8}, {"member": "Σ5 (310)[001] symmetric tilt boundary, at 4.9 atoms per nm²", "r²SCAN": 11.0, "PBEsol": 12.9, "RPBE": 9.0}, {"member": "Σ9 (221)[1-10] symmetric tilt boundary, at 2.6 atoms per nm²", "note": "In r²SCAN, PBEsol and RPBE, the boundary with Pb gave way in part before its highest stress, so that is a rearranged structure's, and may depend much on the steps and the shaking.", "r²SCAN": 11.6, "PBEsol": 14.8, "RPBE": 8.4}], "agreement": {"margin": 0.7, "all methods": {"on_each_member's_sign": {"agree": 3, "disagree": 0}, "on_each_pair's_order": {"agree": 2, "disagree": 0, "too_close_to_tell": 1}}, "PBEsol against r²SCAN": {"on_each_member's_sign": {"agree": 3, "disagree": 0}, "on_each_pair's_order": {"agree": 2, "disagree": 0, "too_close_to_tell": 1}, "mean_difference": 2.13, "mean_absolute_difference_as_percent_of_the_mean_size": 20.2, "mean_absolute_difference_in_changes_between_members_as_percent_of_their_mean_size": 76.0}, "RPBE against r²SCAN": {"on_each_member's_sign": {"agree": 3, "disagree": 0}, "on_each_pair's_order": {"agree": 2, "disagree": 0, "too_close_to_tell": 1}, "mean_difference": -2.5, "mean_absolute_difference_as_percent_of_the_mean_size": 23.7, "mean_absolute_difference_in_changes_between_members_as_percent_of_their_mean_size": 48.0}}}, {"quantity": "its change from that of the clean boundary, in per cent", "methods_and_checks": ["Plane-wave PAW DFT in VASP 6.6.1 (our patched build, which its runs name), at 0 K, without vibrations or spin–orbit coupling. A periodic bicrystal is stretched along its boundaries' normal, with its width held at the bulk's and no shear strain, and its atoms are relaxed at each step. The strength is the highest normal stress on that path. r²SCAN, PBEsol and RPBE each have a path of their own, on their own lattice and with their own random shaking. The cell is too small for a crack or a dislocation to start locally, so this is an ideal strength, far above a real one. In our tests, other shaking and a finer k-mesh changed 15 strengths of six boundaries by a median 2%, but one by over 10% (Cu with Bi), and moved Cu's stresses before the peak by up to 9% of its strength, and Al's by about 5%. Merely rerunning an Ir boundary that rearranges changed its strength by up to 12%. Doubling the cell's narrow side lowered the strength of Mo's Σ5 (310) by 11%, and made the Σ3 (111) of Mo and W give way sooner too, but didn't change that of NiAl's Σ5 (310). A second code, our DFT code, with the unstretched cell's height and shear relaxed, gave seven r²SCAN strengths from 5% lower to 0.5% higher. This sort passed its lab check, of the sign of a guest's effect in metals, but with no margin. By the median of two or three boundaries, r²SCAN had the right sign for 36 of 37 pairs of guest and metal that mechanical tests find embrittled, and for 4 of 6 that they find strengthened. Three of those six changes are within 2% of zero, and it wrongly has Th weaken Ir by about 30%. Two more pairs had too few values. Most of the measurements are loose, and the strengths' sizes are unchecked."], "members": [{"member": "Σ5 (210)[001] symmetric tilt boundary, at 7.0 atoms per nm²", "r²SCAN": -52.3, "PBEsol": -51.1, "RPBE": -53.8}, {"member": "Σ5 (310)[001] symmetric tilt boundary, at 4.9 atoms per nm²", "r²SCAN": -37.2, "PBEsol": -30.3, "RPBE": -29.7}, {"member": "Σ9 (221)[1-10] symmetric tilt boundary, at 2.6 atoms per nm²", "note": "In r²SCAN, PBEsol and RPBE, the boundary with Pb gave way in part before its highest stress, so that is a rearranged structure's, and may depend much on the steps and the shaking.", "r²SCAN": -24.4, "PBEsol": -11.0, "RPBE": -29.1}], "agreement": {"margin": 10.0, "all methods": {"on_each_member's_sign": {"agree": 3, "disagree": 0}, "on_each_pair's_order": {"agree": 2, "disagree": 0, "too_close_to_tell": 1}}, "PBEsol against r²SCAN": {"on_each_member's_sign": {"agree": 3, "disagree": 0}, "on_each_pair's_order": {"agree": 3, "disagree": 0}, "mean_difference": 7.17, "mean_absolute_difference_as_percent_of_the_mean_size": 18.9, "mean_absolute_difference_in_changes_between_members_as_percent_of_their_mean_size": 43.7}, "RPBE against r²SCAN": {"on_each_member's_sign": {"agree": 3, "disagree": 0}, "on_each_pair's_order": {"agree": 2, "disagree": 0, "too_close_to_tell": 1}, "mean_difference": 0.433, "mean_absolute_difference_as_percent_of_the_mean_size": 12.0, "mean_absolute_difference_in_changes_between_members_as_percent_of_their_mean_size": 43.7}}}]}